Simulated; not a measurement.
{"material": "Fd-3m MgAl₂O₄(111) on Cmc2₁ Zn₂PN₃(100)", "family": "junctions of semiconductors and insulators", "design": {"substrate": "Zn2PN3", "film": "MgAl2O4", "fit": 1}, "method": "One abrupt interface between two stoichiometric slabs in vacuum, at 0 K, with the film strained to the substrate. Indices are on the axes of each space group's standard setting. Each crystal was relaxed beforehand in r²SCAN+rVV10 in VASP. The learned potential PET-MAD ranked its faces and endings, and with D3 chose the arrangement, and but for magnetic metals and some other magnets set the film's thinning and inner displacements and each slab's far face, which DFT holds as they are. r²SCAN+rVV10 in our DFT code (PAW, 480 eV, dipole correction) relaxed up to 6 Å on each side of the interface, and the same atoms of each slab alone, for up to three pairs of endings. The values are those of the pair with the highest work of separation less the cost of its two cuts, which is the potential's less what the bare slabs gain in DFT. Band edges are those of the unstrained bulk crystals in HSE06, plus any spin–orbit shift from r²SCAN in VASP, lined up by the atoms' potentials in each slab's middle, and followed to the interface along any field there.", "check_against_measurements": {"summary": "The valence offsets were compared with published measurements on 103 pairs, whatever face was measured, and the conduction offsets on 40, many of them derived from measured gaps. They were 0.91 and 0.93 eV off (root mean square). Half of the valence offsets were within 0.38 eV, but 19 missed by over 1 eV, and the worst by 3.9 eV. Sorted afterwards, those with a face that is said to be made neutral by a partly filled plane, or with a warning of a field, did no better than predicting no change, and those with a gap of over 6 eV were about 1.2 eV off. The work and the dipole are unchecked. About a fifth of the library was added after this comparison: most of its magnets, ordered alloys and semimetals, every crystal of over 24 atoms, and those with Pr, Nd or a noble gas.", "properties": {"valence offset": {"bar": "missed, with a mean error in a change of 0.92 eV, against a bar of 0.35 and 1.76 for predicting no change", "least_change_taken_as_resolved": "0.95 eV"}, "conduction offset": {"bar": "missed, with a mean error in a change of 0.70 eV, against a bar of 0.35 and 1.42 for predicting no change", "least_change_taken_as_resolved": "0.95 eV"}}}, "known_limit": "Our DFT code often warns that a k-mesh, which is shifted off Γ, lacks the crystal's symmetry. For 107 bulk crystals with that warning, the HSE06 gaps were within 0.1 eV of VASP's. Its effect on the slabs is untested.", "warnings": ["Nothing tests how far the two crystals would react in time, or whether this interface could be grown. Other faces, endings or oxygen contents can give very different values."], "caution": "Some of these results are doubtful; see the notes after them.", "substrate": {"formula": "Zn2PN3", "space_group": "Cmc2_1", "lattice_lengths_A": [9.309, 5.438, 4.92], "face": "(100)", "cells_in_the_ending": 1, "outer_planes_before_relaxing": "Zn₂N₂, P₂N₂ at 1.5 Å, Zn₂N₂ at 3.0 Å", "on_the_relaxed_bare_face": "each element's outermost atom lies at a depth of 0.0 Å for N, 0.1 Å for Zn and 1.3 Å for P", "hse06_gap_eV": 4.21, "r2scan_rvv10_gap_without_spin_orbit_coupling_eV": 3.13, "spin_orbit_coupling_included": true, "bare_ionisation_energy_eV": 6.09, "bare_electron_affinity_eV": 1.87}, "film": {"formula": "MgAl2O4", "space_group": "Fd-3m", "lattice_lengths_A": [8.062, 8.062, 8.062], "face": "(111)", "cells_in_the_ending": 2, "outer_planes_before_relaxing": "Al, Mg₂ at 0.6 Å, O₈ at 1.3 Å, Al₆ at 2.3 Å", "on_the_relaxed_bare_face": "each element's outermost atom lies at a depth of 0.0 Å for Al, 0.3 Å for Mg and 0.8 Å for O", "note": "The lattice lengths are the unstrained crystal's, and the bare levels the strained film's.", "hse06_gap_eV": 7.27, "r2scan_rvv10_gap_without_spin_orbit_coupling_eV": 6.22, "spin_orbit_coupling_included": false, "bare_ionisation_energy_eV": 5.27, "bare_electron_affinity_eV": -2.0}, "fit": "2 cells of MgAl₂O₄(111) on 2 of Zn₂PN₃(100), with [1-10] along [010], in 53.5 Å² and 208 atoms; the film is strained by −0.3% and −4.6% in the plane and +1.2% along its normal", "values": {"valence_offset_eV": -1.14, "conduction_offset_eV": 1.92, "work_of_separation_J_per_m2": 2.62, "shortest_distance_across_A": 1.82, "interface_dipole_eV": -1.96, "alignment": "straddling (type I), with the lower conduction edge in Zn₂PN₃ and the higher valence edge in Zn₂PN₃"}, "standard_errors": {"valence_offset_eV": 0.07, "conduction_offset_eV": 0.07, "interface_dipole_eV": 0.07}, "definitions": {"valence_offset_eV": "The film's valence edge less the substrate's.", "conduction_offset_eV": "The film's conduction edge less the substrate's.", "work_of_separation_J_per_m2": "The energy to part the interface into two relaxed slabs, with the film still strained.", "shortest_distance_across_A": "The shortest distance between an atom of the substrate and one of the film.", "interface_dipole_eV": "How far joining raises the film's levels against the substrate's, from where a common vacuum level puts them.", "standard_errors": "Rough allowances for tied endings, a field in a slab, charge in r²SCAN's bands or a semimetal's gap on the k-mesh. They aren't statistical, and leave out the method's own error."}, "search": ["the learned potential PET-MAD, with D3's dispersion, relaxed 32 placings, and has a work of separation of 2.56 J/m² for this one", "Zn₂PN₃ ends, before relaxing and in one cell of its face, in Zn₂N₂, P₂N₂ at 1.5 Å, Zn₂N₂ at 3.0 Å", "MgAl₂O₄(111) is made neutral by a partly filled outer plane, and ends, before relaxing and in 2 cells of its face, in Al, Mg₂ at 0.6 Å, O₈ at 1.3 Å, Al₆ at 2.3 Å"], "other_endings": [], "bonding": "shortest distance across 1.82 Å (Al–N, the film's atom first); contacts within 1.17 times their covalent radii and 0.7 Å of both atoms' shortest: Al–N 1.9 per nm² at 1.82 Å, O–Zn 5.6 per nm² at 1.97–2.03 Å, Mg–N 3.7 per nm² at 2.11–2.34 Å, Mg–Zn 1.9 per nm² at 2.60 Å", "structure": {"cell_A": [[0.0, 5.438, 0.0], [-9.84, 0.0, 0.0], [0.0, 0.0, 50.4]], "symbols": "Zn Zn N N P P N N N N Zn Zn Zn Zn N N P P N N N N Zn Zn Zn Zn N N P P N N N N Zn Zn Zn Zn N N P P N N N N Zn Zn Zn Zn N N P P N N N N Zn Zn Zn Zn N N P P N N N N Zn Zn Zn Zn N N P P N N N N Zn Zn Zn Zn N N P P N N N N Zn Zn Al Mg Mg O O O O O O O O Al Al Al Al Al Al O O O O O O O O Mg Mg Al Al Mg Mg O O O O O O O O Al Al Al Al Al Al O O O O O O O O Mg Mg Al Al Mg Mg O O O O O O O O Al Al Al Al Al Al O O O O O O O O Mg Mg Al Al Mg Mg O O O O O O O O Al Al Al Al Al Al O O O O O O O O Mg Mg Al", "substrate_atoms": 96, "positions_from_the_learned_potential_A": [[-2.37, 3.49, 6.93], [-9.75, 1.95, 6.93], [-0.47, 3.79, 6.84], [-2.93, 1.64, 6.84], [-2.53, 0.88, 8.19], [-0.07, 4.56, 8.19], [-0.81, 0.65, 8.21], [-3.27, 4.79, 8.21], [-2.92, 1.65, 9.57], [-0.46, 3.79, 9.57], [-9.83, 1.85, 9.79], [-2.45, 3.58, 9.79], [-2.46, 0.87, 11.34], [-0.0, 4.57, 11.34], [-0.47, 1.07, 11.54], [-2.93, 4.37, 11.54], [-2.52, 3.59, 12.89], [-0.06, 1.85, 12.89], [-0.82, 3.36, 12.89], [-3.28, 2.08, 12.89], [-2.93, 4.37, 14.23], [-0.47, 1.07, 14.23], [-0.0, 4.57, 14.42], [-2.46, 0.87, 14.42], [-2.46, 3.58, 16.01], [-0.0, 1.85, 16.01], [-0.47, 3.79, 16.2], [-2.93, 1.65, 16.2], [-2.52, 0.87, 17.54], [-0.06, 4.57, 17.54], [-0.82, 0.64, 17.54], [-3.28, 4.79, 17.54], [-2.97, 1.68, 18.85], [-0.5, 3.76, 18.86], [-9.81, 1.86, 19.04], [-2.5, 3.6, 19.08], [-2.43, 0.88, 20.52], [-9.82, 4.57, 20.56], [-0.45, 1.06, 20.81], [-2.9, 4.43, 20.86], [-2.56, 3.59, 22.21], [-0.02, 1.88, 22.13], [-0.82, 3.35, 22.17], [-3.25, 2.09, 22.01], [-3.03, 4.25, 23.58], [-0.58, 1.01, 23.43], [-9.63, 4.67, 23.19], [-2.56, 0.61, 23.1], [-7.29, 3.49, 6.93], [-4.83, 1.95, 6.93], [-5.39, 3.79, 6.84], [-7.85, 1.64, 6.84], [-7.45, 0.88, 8.19], [-4.99, 4.56, 8.19], [-5.73, 0.65, 8.21], [-8.19, 4.79, 8.21], [-7.84, 1.65, 9.57], [-5.38, 3.79, 9.57], [-4.91, 1.85, 9.79], [-7.37, 3.58, 9.79], [-7.38, 0.87, 11.34], [-4.92, 4.57, 11.34], [-5.39, 1.07, 11.54], [-7.85, 4.37, 11.54], [-7.44, 3.59, 12.89], [-4.98, 1.85, 12.89], [-5.74, 3.36, 12.89], [-8.2, 2.08, 12.89], [-7.85, 4.37, 14.23], [-5.39, 1.07, 14.23], [-4.92, 4.57, 14.42], [-7.38, 0.87, 14.42], [-7.38, 3.58, 16.01], [-4.92, 1.85, 16.01], [-5.39, 3.79, 16.2], [-7.85, 1.65, 16.2], [-7.44, 0.87, 17.54], [-4.98, 4.57, 17.54], [-5.74, 0.64, 17.54], [-8.2, 4.79, 17.54], [-7.83, 1.65, 18.9], [-5.38, 3.78, 18.9], [-4.97, 1.82, 19.14], [-7.36, 3.6, 19.11], [-7.38, 0.88, 20.73], [-4.91, 4.54, 20.71], [-5.41, 0.99, 20.96], [-7.87, 4.39, 20.89], [-7.39, 3.56, 22.21], [-4.96, 1.88, 22.23], [-5.75, 3.33, 22.12], [-8.23, 2.1, 22.21], [-7.77, 4.35, 23.6], [-5.0, 1.34, 23.76], [-4.51, 3.29, 24.74], [-6.56, 0.35, 24.32], [-2.06, 3.48, 43.56], [-8.57, 3.48, 43.19], [-3.89, 0.77, 43.19], [-7.77, 4.9, 42.45], [-0.56, 3.49, 42.72], [-7.77, 2.06, 42.45], [-2.8, 2.2, 42.71], [-5.49, 0.76, 42.45], [-2.8, 4.77, 42.72], [-5.3, 3.48, 42.43], [-0.42, 0.77, 42.42], [-1.17, 4.9, 41.43], [-3.81, 3.48, 41.43], [-1.17, 2.07, 41.43], [-6.21, 2.12, 41.54], [-8.58, 0.77, 41.55], [-6.21, 4.84, 41.54], [-2.06, 3.49, 40.62], [-7.01, 0.76, 40.46], [-9.55, 2.02, 40.3], [-6.72, 3.48, 40.28], [-9.55, 4.95, 40.3], [-4.55, 4.72, 40.31], [-1.89, 0.77, 40.31], [-4.55, 2.25, 40.31], [-8.5, 3.49, 39.68], [-3.67, 0.77, 39.62], [-5.28, 3.49, 39.11], [-0.34, 0.77, 39.08], [-2.0, 3.48, 38.62], [-6.92, 0.77, 38.58], [-1.05, 4.97, 37.85], [-3.79, 3.49, 37.87], [-1.05, 2.0, 37.84], [-5.97, 2.25, 37.85], [-8.71, 0.77, 37.87], [-5.97, 4.72, 37.84], [-8.5, 3.49, 37.71], [-3.58, 0.77, 37.71], [-4.42, 4.85, 36.73], [-6.88, 3.48, 36.73], [-4.42, 2.13, 36.73], [-9.34, 2.13, 36.73], [-1.96, 0.77, 36.73], [-9.34, 4.85, 36.73], [-5.26, 3.49, 35.75], [-0.34, 0.77, 35.75], [-2.88, 2.0, 35.62], [-0.14, 3.49, 35.6], [-2.88, 4.97, 35.62], [-7.8, 4.72, 35.62], [-5.06, 0.77, 35.6], [-7.8, 2.25, 35.62], [-1.93, 3.48, 34.93], [-6.85, 0.77, 34.93], [-8.52, 3.49, 34.38], [-3.6, 0.77, 34.38], [-5.28, 3.49, 33.83], [-0.36, 0.77, 33.83], [-4.33, 4.97, 33.13], [-7.07, 3.49, 33.16], [-4.33, 2.0, 33.13], [-9.25, 2.25, 33.13], [-2.15, 0.77, 33.16], [-9.25, 4.72, 33.13], [-1.94, 3.49, 33.0], [-6.86, 0.77, 33.0], [-7.7, 4.85, 32.02], [-0.32, 3.48, 32.02], [-7.7, 2.13, 32.02], [-2.78, 2.13, 32.02], [-5.24, 0.77, 32.02], [-2.78, 4.85, 32.02], [-8.54, 3.49, 31.04], [-3.62, 0.77, 31.04], [-6.16, 2.0, 30.91], [-3.42, 3.49, 30.89], [-6.16, 4.97, 30.91], [-1.24, 4.72, 30.91], [-8.34, 0.77, 30.89], [-1.24, 2.25, 30.91], [-5.2, 3.48, 30.23], [-0.29, 0.76, 30.18], [-1.94, 3.5, 29.7], [-6.86, 0.75, 29.65], [-8.48, 3.46, 29.12], [-3.63, 0.77, 29.11], [-7.58, 4.95, 28.39], [-0.43, 3.52, 28.48], [-7.55, 1.97, 28.4], [-2.6, 2.24, 28.51], [-5.41, 0.71, 28.44], [-2.63, 4.74, 28.46], [-5.15, 3.44, 28.33], [-0.24, 0.78, 28.22], [-1.13, 4.83, 27.32], [-3.52, 3.46, 27.34], [-1.13, 2.19, 27.38], [-5.94, 2.09, 27.27], [-8.41, 0.77, 27.3], [-5.98, 4.75, 27.29], [-1.9, 3.49, 26.39], [-6.83, 0.7, 26.25], [-9.32, 2.11, 26.17], [-6.61, 3.4, 26.24], [-9.39, 5.01, 26.07], [-4.43, 4.67, 26.25], [-1.78, 0.81, 26.17], [-4.31, 2.13, 26.37], [-8.27, 3.55, 25.47], [-3.61, 0.66, 25.47], [-0.32, 0.94, 25.23]], "relaxed_positions_A": [[-2.37, 3.49, 6.93], [-9.75, 1.95, 6.93], [-0.47, 3.79, 6.84], [-2.93, 1.64, 6.84], [-2.53, 0.88, 8.19], [-0.07, 4.56, 8.19], [-0.81, 0.65, 8.21], [-3.27, 4.79, 8.21], [-2.92, 1.65, 9.57], [-0.46, 3.79, 9.57], [-9.83, 1.85, 9.79], [-2.45, 3.58, 9.79], [-2.46, 0.87, 11.34], [-0.0, 4.57, 11.34], [-0.47, 1.07, 11.54], [-2.93, 4.37, 11.54], [-2.52, 3.59, 12.89], [-0.06, 1.85, 12.89], [-0.82, 3.36, 12.89], [-3.28, 2.08, 12.89], [-2.93, 4.37, 14.23], [-0.47, 1.07, 14.23], [-0.0, 4.57, 14.42], [-2.46, 0.87, 14.42], [-2.46, 3.58, 16.01], [-0.0, 1.85, 16.01], [-0.47, 3.79, 16.2], [-2.93, 1.65, 16.2], [-2.52, 0.87, 17.54], [-0.06, 4.57, 17.54], [-0.82, 0.64, 17.54], [-3.28, 4.79, 17.54], [-2.96, 1.68, 18.86], [-0.49, 3.77, 18.87], [-9.8, 1.86, 19.05], [-2.49, 3.59, 19.08], [-2.44, 0.87, 20.54], [-9.82, 4.58, 20.57], [-0.46, 1.07, 20.82], [-2.89, 4.41, 20.86], [-2.57, 3.58, 22.22], [-0.03, 1.88, 22.14], [-0.83, 3.35, 22.18], [-3.26, 2.08, 22.02], [-3.06, 4.24, 23.58], [-0.57, 1.01, 23.44], [-9.64, 4.65, 23.23], [-2.56, 0.61, 23.14], [-7.29, 3.49, 6.93], [-4.83, 1.95, 6.93], [-5.39, 3.79, 6.84], [-7.85, 1.64, 6.84], [-7.45, 0.88, 8.19], [-4.99, 4.56, 8.19], [-5.73, 0.65, 8.21], [-8.19, 4.79, 8.21], [-7.84, 1.65, 9.57], [-5.38, 3.79, 9.57], [-4.91, 1.85, 9.79], [-7.37, 3.58, 9.79], [-7.38, 0.87, 11.34], [-4.92, 4.57, 11.34], [-5.39, 1.07, 11.54], [-7.85, 4.37, 11.54], [-7.44, 3.59, 12.89], [-4.98, 1.85, 12.89], [-5.74, 3.36, 12.89], [-8.2, 2.08, 12.89], [-7.85, 4.37, 14.23], [-5.39, 1.07, 14.23], [-4.92, 4.57, 14.42], [-7.38, 0.87, 14.42], [-7.38, 3.58, 16.01], [-4.92, 1.85, 16.01], [-5.39, 3.79, 16.2], [-7.85, 1.65, 16.2], [-7.44, 0.87, 17.54], [-4.98, 4.57, 17.54], [-5.74, 0.64, 17.54], [-8.2, 4.79, 17.54], [-7.83, 1.65, 18.9], [-5.37, 3.78, 18.9], [-4.97, 1.83, 19.14], [-7.36, 3.6, 19.11], [-7.38, 0.87, 20.74], [-4.91, 4.54, 20.72], [-5.4, 0.99, 20.95], [-7.87, 4.39, 20.89], [-7.39, 3.56, 22.21], [-4.97, 1.87, 22.24], [-5.77, 3.32, 22.09], [-8.23, 2.1, 22.19], [-7.77, 4.35, 23.6], [-5.02, 1.35, 23.77], [-4.54, 3.3, 24.79], [-6.57, 0.34, 24.35], [-2.06, 3.49, 43.6], [-8.56, 3.49, 43.23], [-3.89, 0.78, 43.23], [-7.77, 4.91, 42.49], [-0.56, 3.5, 42.76], [-7.77, 2.07, 42.49], [-2.8, 2.21, 42.74], [-5.49, 0.77, 42.49], [-2.8, 4.78, 42.76], [-5.3, 3.49, 42.47], [-0.42, 0.78, 42.46], [-1.16, 4.91, 41.47], [-3.8, 3.49, 41.47], [-1.16, 2.08, 41.46], [-6.21, 2.13, 41.58], [-8.57, 0.78, 41.59], [-6.21, 4.85, 41.58], [-2.06, 3.5, 40.66], [-7.01, 0.77, 40.5], [-9.55, 2.03, 40.34], [-6.72, 3.49, 40.32], [-9.55, 4.96, 40.34], [-4.54, 4.73, 40.35], [-1.88, 0.78, 40.35], [-4.54, 2.26, 40.35], [-8.5, 3.5, 39.72], [-3.66, 0.78, 39.66], [-5.28, 3.5, 39.15], [-0.33, 0.78, 39.12], [-2.0, 3.49, 38.66], [-6.91, 0.78, 38.62], [-1.04, 4.98, 37.88], [-3.78, 3.5, 37.9], [-1.05, 2.01, 37.88], [-5.96, 2.26, 37.88], [-8.7, 0.78, 37.9], [-5.97, 4.73, 37.88], [-8.5, 3.5, 37.75], [-3.58, 0.78, 37.75], [-4.42, 4.86, 36.77], [-6.88, 3.49, 36.77], [-4.42, 2.14, 36.77], [-9.34, 2.14, 36.77], [-1.96, 0.78, 36.77], [-9.34, 4.86, 36.77], [-5.26, 3.5, 35.79], [-0.34, 0.78, 35.79], [-2.88, 2.01, 35.66], [-0.14, 3.5, 35.64], [-2.87, 4.98, 35.66], [-7.8, 4.73, 35.66], [-5.06, 0.78, 35.64], [-7.79, 2.26, 35.66], [-1.93, 3.49, 34.97], [-6.85, 0.78, 34.97], [-8.52, 3.5, 34.42], [-3.6, 0.78, 34.42], [-5.27, 3.5, 33.87], [-0.35, 0.78, 33.87], [-4.32, 4.98, 33.17], [-7.06, 3.5, 33.19], [-4.33, 2.01, 33.17], [-9.24, 2.26, 33.17], [-2.14, 0.78, 33.19], [-9.25, 4.73, 33.17], [-1.94, 3.5, 33.04], [-6.86, 0.78, 33.04], [-7.7, 4.86, 32.06], [-0.32, 3.49, 32.06], [-7.7, 2.14, 32.06], [-2.78, 2.14, 32.06], [-5.24, 0.78, 32.06], [-2.78, 4.86, 32.06], [-8.54, 3.5, 31.08], [-3.62, 0.78, 31.08], [-6.16, 2.01, 30.95], [-3.42, 3.5, 30.93], [-6.15, 4.98, 30.95], [-1.24, 4.73, 30.95], [-8.34, 0.78, 30.93], [-1.23, 2.26, 30.95], [-5.2, 3.49, 30.27], [-0.29, 0.77, 30.22], [-1.94, 3.51, 29.74], [-6.85, 0.76, 29.69], [-8.48, 3.47, 29.16], [-3.63, 0.78, 29.15], [-7.58, 4.96, 28.41], [-0.43, 3.53, 28.5], [-7.55, 1.99, 28.42], [-2.6, 2.25, 28.53], [-5.41, 0.72, 28.46], [-2.63, 4.75, 28.49], [-5.15, 3.46, 28.36], [-0.24, 0.79, 28.23], [-1.13, 4.84, 27.34], [-3.52, 3.48, 27.38], [-1.13, 2.2, 27.41], [-5.95, 2.1, 27.3], [-8.42, 0.78, 27.32], [-5.99, 4.77, 27.32], [-1.9, 3.5, 26.41], [-6.84, 0.71, 26.27], [-9.32, 2.12, 26.19], [-6.6, 3.42, 26.25], [-9.39, 5.02, 26.07], [-4.43, 4.68, 26.28], [-1.78, 0.82, 26.19], [-4.32, 2.14, 26.4], [-8.26, 3.56, 25.5], [-3.61, 0.69, 25.51], [-0.33, 0.96, 25.24]], "largest_force_eV_per_A": 0.019}, "notes_on_the_results": {"warnings": ["The slab of MgAl₂O₄ carries a field, by which its levels are put 0.48 eV lower at the interface than in its middle. The values are less sure for that.", "Alone, the slab of MgAl₂O₄ has states deep in its gap, as a face that isn't fully reconstructed does. Its bare levels, the dipole and the work may therefore be far from a real surface's, and so may the line-up where the crystals hardly bond.", "The joined cell has next to no gap in r²SCAN, so the offsets depend on how the states there are filled.", "The joined cell has rearranged, moving an atom of Zn in Zn₂PN₃ by 1.7 Å, and another search could end elsewhere."]}, "run_times": ["structure search with the learned potential PET-MAD and D3 (208 atoms): 464 s on 16 vCPUs (Intel Xeon).", "r²SCAN+rVV10 potentials and edges of a bulk crystal in our DFT code, 2 runs (12 to 14 atoms): 4 to 5 s each on 16 vCPUs (AMD EPYC).", "HSE06 band edges of a bulk crystal in our DFT code, 2 runs (12 to 14 atoms): 9 to 11 s each on 16 vCPUs (AMD EPYC, Intel Xeon).", "r²SCAN+rVV10 relaxation of a slab in our DFT code, 3 runs (96 to 208 atoms): 57 to 549 s each on 16 vCPUs (AMD EPYC).", "r²SCAN+rVV10 single point of a slab in our DFT code, 3 runs (96 to 208 atoms): 38 to 190 s each on 16 vCPUs (AMD EPYC)."]}